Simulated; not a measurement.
{"material": "Fm-3m Co(100) on P4₃2₁2 ZnP₂(001)", "family": "metals on semiconductors and insulators", "design": {"substrate": "ZnP2", "film": "Co Fm-3m", "fit": 1}, "method": "One abrupt interface between two stoichiometric slabs in vacuum, at 0 K, with the film strained to the substrate. Indices are on the axes of each space group's standard setting. Each crystal was relaxed beforehand in r²SCAN+rVV10 in VASP. The learned potential PET-MAD ranked its faces and endings, and with D3 chose the arrangement, and but for magnetic metals and some other magnets set the film's thinning and inner displacements and each slab's far face, which DFT holds as they are. r²SCAN+rVV10 in our DFT code (PAW, 480 eV, dipole correction) relaxed up to 6 Å on each side of the interface, and the same atoms of each slab alone, for up to three pairs of endings. The values are those of the pair with the highest work of separation less the cost of its two cuts, which is the potential's less what the bare slabs gain in DFT. Band edges are those of the unstrained bulk crystals in HSE06, plus any spin–orbit shift from r²SCAN in VASP, lined up by the atoms' potentials in each slab's middle, and followed to the interface along any field there.", "check_against_measurements": {"summary": "The barriers were compared with published measurements on 249 pairs, whatever face was measured and with a pair's two barriers related by its measured gap, and were 0.45 eV off for electrons and 0.53 for holes (root mean square), with the largest misses on wide gaps. Their differences between two substrates under one metal beat predicting none, though for electrons only narrowly without the gaps of over 5 eV, but those between two metals on one substrate didn't: they were 0.44 eV off against 0.38, though 70% of those measured at 0.2 eV or more had the right sign. The works were compared with those of 62 pairs, mostly from liquid drops on ceramics or glass and then raised by 28% (the median by which the solid metals' calculated surface energies exceed their liquids' measured surface tensions), and were 0.76 J/m² too high on average, most of all on nitrides, SiC and diamond, and their differences were worse than predicting none (1.04 against 0.54 J/m²). The dipole is unchecked. Where two metals' barriers were calculated to differ by 0.65 eV or more, the measured difference was typically a third of that, so a ranking of metals is the calculation's, and may not hold in real contacts. The 25 electron barriers that were calculated at 0.6 eV or less, with 1.5 eV or more for holes, were 0.5 eV too low on average. About a fifth of the library was added after this comparison: most of its magnets, ordered alloys and semimetals, every crystal of over 24 atoms, and those with Pr, Nd or a noble gas. Eleven electron barriers with those metals, seven of them Cr's, were then 0.77 eV off, or 0.43 without Cr on BN, which was 2.2 eV too low. Three more were stopped unfinished.", "properties": {"electron barrier": {"bar": "missed, with an error in a change of substrate of 0.63 eV, against a bar of 0.40 and 1.31 for predicting no change", "least_change_taken_as_resolved": "0.65 eV"}, "hole barrier": {"bar": "missed, with an error in a change of substrate of 0.80 eV, against a bar of 0.40 and 1.71 for predicting no change", "least_change_taken_as_resolved": "0.8 eV"}}, "failed": {"a barrier's change between two metals on one substrate": "an error of 0.44 eV, against a bar of 0.40 and 0.38 for predicting no change", "work of separation": "an error in a change of 1.04 J/m², against a bar of 0.45 and 0.54 for predicting no change"}}, "warnings": ["Nothing tests how far the two crystals would react in time, or whether this interface could be grown. Other faces, endings or oxygen contents can give very different values."], "caution": "Some of these results are doubtful; see the notes after them.", "substrate": {"formula": "ZnP2", "space_group": "P4_32_12", "lattice_lengths_A": [5.037, 5.037, 18.366], "face": "(001)", "cells_in_the_ending": 1, "outer_planes_before_relaxing": "ZnP, P₂ at 1.4 Å, ZnP at 2.7 Å", "on_the_relaxed_bare_face": "each element's outermost atom lies at a depth of 0.0 Å for P and 0.4 Å for Zn", "hse06_gap_eV": 2.12, "r2scan_rvv10_gap_without_spin_orbit_coupling_eV": 1.59, "spin_orbit_coupling_included": true, "bare_ionisation_energy_eV": 5.39, "bare_electron_affinity_eV": 3.27}, "film": {"formula": "Co", "space_group": "Fm-3m", "lattice_lengths_A": [3.502, 3.502, 3.502], "face": "(100)", "cells_in_the_ending": 1, "outer_planes_before_relaxing": "Co, Co at 1.8 Å", "note": "The lattice lengths are the unstrained crystal's, and the bare levels the strained film's.", "bare_work_function_eV": 4.42}, "fit": "4 cells of Co(100) on 1 of ZnP₂(001), with [01-1] along [100], in 25.4 Å² and 52 atoms; the film is strained by +1.7% and +1.7% in the plane and −1.9% along its normal", "values": {"electron_barrier_eV": 0.84, "hole_barrier_eV": 1.28, "work_of_separation_J_per_m2": 2.15, "shortest_distance_across_A": 2.23, "interface_dipole_eV": 0.31}, "standard_errors": {}, "definitions": {"electron_barrier_eV": "The substrate's conduction edge less the Fermi level.", "hole_barrier_eV": "The Fermi level less the substrate's valence edge.", "work_of_separation_J_per_m2": "The energy to part the interface into two relaxed slabs, with the film still strained.", "shortest_distance_across_A": "The shortest distance between an atom of the substrate and one of the film.", "interface_dipole_eV": "How far joining raises the film's levels against the substrate's, from where a common vacuum level puts them."}, "search": ["the learned potential PET-MAD, with D3's dispersion, relaxed 32 placings, and has a work of separation of 3.25 J/m² for this one", "ZnP₂ ends, before relaxing and in one cell of its face, in ZnP, P₂ at 1.4 Å, ZnP at 2.7 Å", "the potential has no spin, and was given Ni in place of Co", "in the search, ferromagnetic Co kept its bulk's structure throughout"], "other_endings": [], "bonding": "shortest distance across 2.23 Å (Co–P, the film's atom first); contacts within 1.17 times their covalent radii and 0.7 Å of both atoms' shortest: Co–P 15.8 per nm² at 2.23–2.42 Å, Co–Zn 15.8 per nm² at 2.41–2.66 Å", "structure": {"cell_A": [[5.037, 0.0, 0.0], [0.0, 5.037, 0.0], [0.0, 0.0, 43.2]], "symbols": "Zn P P P P Zn Zn P P P P Zn Zn P P P P Zn Zn P P P P Zn Co Co Co Co Co Co Co Co Co Co Co Co Co Co Co Co Co Co Co Co Co Co Co Co Co Co Co Co", "substrate_atoms": 24, "positions_from_the_learned_potential_A": [[2.03, 4.4, 7.88], [3.63, 1.01, 7.47], [2.63, 2.39, 8.82], [0.03, 0.04, 8.87], [0.97, 1.59, 10.07], [4.34, 3.27, 10.21], [1.74, 0.68, 12.07], [3.43, 4.04, 12.22], [5.0, 4.94, 13.41], [2.56, 2.42, 13.45], [4.12, 1.52, 14.64], [0.77, 3.2, 14.8], [3.2, 0.77, 16.66], [1.52, 4.12, 16.81], [2.42, 2.56, 18.0], [4.94, 5.0, 18.04], [4.06, 3.42, 19.23], [0.68, 1.74, 19.38], [3.3, 4.33, 21.23], [1.6, 1.0, 21.39], [0.13, 4.96, 22.56], [2.49, 2.61, 22.6], [1.25, 3.74, 24.11], [3.88, 1.3, 23.82], [0.04, 5.03, 35.73], [1.3, 3.77, 34.01], [0.04, 5.03, 32.29], [1.3, 3.77, 30.57], [0.04, 5.03, 28.85], [1.3, 3.77, 27.13], [0.04, 5.03, 25.42], [2.56, 5.03, 35.73], [3.81, 3.77, 34.01], [2.56, 5.03, 32.29], [3.81, 3.77, 30.57], [2.56, 5.03, 28.85], [3.81, 3.77, 27.13], [2.56, 5.03, 25.42], [0.04, 2.51, 35.73], [1.3, 1.25, 34.01], [0.04, 2.51, 32.29], [1.3, 1.25, 30.57], [0.04, 2.51, 28.85], [1.3, 1.25, 27.13], [0.04, 2.51, 25.42], [2.56, 2.51, 35.73], [3.81, 1.25, 34.01], [2.56, 2.51, 32.29], [3.81, 1.25, 30.57], [2.56, 2.51, 28.85], [3.81, 1.25, 27.13], [2.56, 2.51, 25.42]], "relaxed_positions_A": [[2.03, 4.4, 7.88], [3.63, 1.01, 7.47], [2.63, 2.39, 8.82], [0.03, 0.04, 8.87], [0.97, 1.59, 10.07], [4.34, 3.27, 10.21], [1.74, 0.68, 12.07], [3.43, 4.04, 12.22], [5.0, 4.94, 13.41], [2.56, 2.42, 13.45], [4.12, 1.52, 14.64], [0.77, 3.2, 14.8], [3.2, 0.77, 16.66], [1.52, 4.12, 16.81], [2.42, 2.56, 18.0], [4.94, 5.0, 18.04], [4.05, 3.41, 19.22], [0.68, 1.74, 19.37], [3.29, 4.33, 21.2], [1.61, 0.98, 21.36], [0.11, 4.98, 22.52], [2.49, 2.6, 22.56], [1.2, 3.69, 23.98], [3.97, 1.4, 23.81], [0.04, 5.03, 35.77], [1.3, 3.77, 34.05], [0.04, 5.03, 32.33], [1.3, 3.77, 30.61], [0.03, 5.04, 28.91], [1.31, 3.79, 27.24], [0.01, 5.08, 25.55], [2.56, 5.03, 35.77], [3.82, 3.77, 34.05], [2.56, 5.03, 32.33], [3.82, 3.77, 30.61], [2.56, 5.04, 28.92], [3.8, 3.78, 27.19], [2.5, 4.96, 25.47], [0.04, 2.52, 35.77], [1.3, 1.26, 34.05], [0.04, 2.52, 32.33], [1.3, 1.26, 30.61], [0.03, 2.51, 28.9], [1.31, 1.25, 27.19], [0.09, 2.58, 25.57], [2.56, 2.52, 35.77], [3.82, 1.26, 34.05], [2.56, 2.52, 32.33], [3.82, 1.26, 30.61], [2.56, 2.51, 28.91], [3.8, 1.25, 27.18], [2.59, 2.47, 25.54]], "largest_force_eV_per_A": 0.052}, "notes_on_the_results": {"known_limit": "Against measurements of liquid metals on crystals with a gap, this method's works of separation did worse than predicting no change. They are those of ideal, clean faces, and can be many times the measured ones, above all on diamond, SiC and nitrides. "}, "run_times": ["structure search with the learned potential PET-MAD and D3 (52 atoms): 94 s on 16 vCPUs (AMD EPYC).", "r²SCAN+rVV10 potentials and edges of a bulk crystal in our DFT code (24 atoms): 7 s on 16 vCPUs (AMD EPYC).", "HSE06 band edges of a bulk crystal in our DFT code (24 atoms): 18 s on 60 vCPUs (AMD EPYC).", "r²SCAN+rVV10 relaxation of a slab in our DFT code, 3 runs (24 to 52 atoms): 31 to 410 s each on 16 vCPUs (AMD EPYC, Intel Xeon).", "r²SCAN+rVV10 single point of a slab in our DFT code, 3 runs (24 to 52 atoms): 12 to 230 s each on 16 vCPUs (AMD EPYC, Intel Xeon)."]}